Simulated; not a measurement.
{"formula": "BaMoON2", "space_group": "C222_1", "property": "Bader charges", "method": {"name": "r²SCAN, with Bader's analysis of the density", "program": "our DFT code", "known_error": "In our tests on over 100 crystals, our DFT code's and VASP's mean charges of an element differed by 0.01 e in the median, and by about 0.3 e at most, in perchlorates, where our DFT code's match a calculation with all the electrons."}, "notes": ["Sites are numbered by element in the order of the structure's list, and are given only where an element's atoms differ by 0.05 e or more.", "A Bader charge is not an oxidation state: in a salt it's usually smaller, and in an alloy it also counts how the atoms share the space.", "Our own script averages the atoms' charges, and gives any maximum of the density on a bond between two like atoms of a non-metal or metalloid to those atoms.", "The remaining notes are on the crystal's structure and ground state.", "The gap in r²SCAN is typically 20 to 30% too narrow, by our tests."], "structure": {"cell": {"a": 5.992, "b": 10.04, "c": 14.326}, "sites": [["Ba", "4b", 0, 0.0014, 0.25], ["Ba", "8c", 0.0352, 0.3357, 0.396], ["Mo", "4a", 0.9272, 0, 0], ["Mo", "8c", 0.0476, 0.3251, 0.6452], ["O", "4b", 0, 0.5289, 0.25], ["O", "8c", 0.228, 0.2495, 0.7445], ["N", "8c", 0.0059, 0.1667, 0.581], ["N", "8c", 0.2416, 0.4214, 0.9179], ["N", "8c", 0.2457, 0.0904, 0.0817]], "relaxed_in": "r²SCAN", "starting_structure": "a guess, made by putting other elements into another crystal's structure, and relaxing or resizing it with learned potentials"}, "values": {"mean_charges_e": {"Ba": 1.55, "Mo": 2.36, "O": -1.27, "N": -1.32}, "charges_of_unlike_sites_e": {"Mo1": 2.31, "Mo2": 2.38, "N1": -1.37, "N2": -1.32, "N3": -1.28}, "mean_basin_volumes_Å3": {"Ba": 21.9, "Mo": 9.8, "O": 12.8, "N": 13.6}}, "ground_state": {"method": "r²SCAN", "program": "our DFT code", "energy_above_hull_meV_per_atom": 0, "magnetic_order": "none"}, "run_times": {"this_property": ["Our DFT code, r²SCAN single point with Bader charges (30 atoms, 96 k-points): 27 s on 16 vCPUs (AMD EPYC)."]}}